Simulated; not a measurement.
{"formula": "LuCmSe3", "space_group": "Cmcm", "property": "effective masses", "method": {"name": "r²SCAN+rVV10 without spin–orbit coupling or phonons, as the bare bands' conductivity masses, averaged over each edge's carriers at 300 K", "program": "The DFT code and BoltzTraP2 26.3.1", "known_error": "We have no test on magnets or on f bands, whose masses depend strongly on the functional."}, "notes": ["A carrier's mass is the harmonic mean over directions.", "The distance to the next band is the least at one k-point, among the states within 0.1 eV of the edge.", "The moments are held in their order, which a real crystal may have lost at 300 K. Another order, even of nearly the same energy, can halve or double a heavy mass.", "In reality an actinide's 5f bands are much changed by spin–orbit coupling and by correlation, which are left out, so the figures for any edge that is made of them are only a rough guide.", "The remaining notes are on the crystal's structure and ground state.", "Nearly all the compounds of Cm from which the hull is built are copies of like elements' compounds, so a missing competing phase is likelier than usual.", "r²SCAN+rVV10 can choose the wrong magnetic order, or give one to a crystal that really has none."], "caution": "The crystal's structure or ground state is in some doubt; see the notes after the results.", "values": {"electron_mass_mₑ": 0.57, "electron_masses_by_direction_mₑ": {"along a": 0.35, "along c": 0.76, "along b": 0.9}, "electron_density_of_states_mass_mₑ": 0.62, "effective_density_of_conduction_states_at_300_K_per_cm3": 1.2e+19, "distance_to_the_next_conduction_band_of_its_spin_eV": 0.36, "hole_mass_mₑ": 0.56, "hole_masses_by_direction_mₑ": {"along c": 0.27, "along b": 1.2, "along a": 1.3}, "hole_density_of_states_mass_mₑ": 0.7, "effective_density_of_valence_states_at_300_K_per_cm3": 1.5e+19, "distance_to_the_next_valence_band_of_its_spin_eV": 0.24}, "structure": {"cell": {"a": 3.962, "b": 12.946, "c": 9.858}, "sites": [["Lu", "4a", 0, 0, 0], ["Cm", "4c", 0, 0.2508, 0.25], ["Se", "4c", 0, 0.9118, 0.25], ["Se", "8f", 0, 0.3558, 0.5639]], "relaxed_in": "r²SCAN+rVV10", "starting_structure": "a guess, made by putting other elements into another crystal's structure, with its cell estimated from like compounds, by learned potentials and a fit to DFT's volumes"}, "ground_state": {"method": "r²SCAN+rVV10", "program": "dft", "energy_above_hull_meV_per_atom": 0, "magnetic_order": "antiferromagnetic", "kind_of_order_is_decided_in_this_method": false}, "notes_on_the_results": {"notes": ["The magnetic cell is twice as large as the crystal's primitive cell. That folds the bands, so the next band can be the same one, brought from another wavevector.", "The remaining notes are on the crystal's structure and ground state.", "The magnetic order is undecided, since the lowest states are too close to rank with confidence.", "The gap depends on the order: in r²SCAN+rVV10 and on the same k-points, another state, with a net moment of 7.0 μB per formula unit, has a gap that is 0.09 eV narrower.", "The ground state's band edges weren't searched for again with spin–orbit coupling, so its gap with that may be too wide.", "At its size, the gap in r²SCAN+rVV10 is typically 20 to 40% too narrow, by our tests, and can be under half the real one."]}, "run_times": {"this_property": ["r²SCAN+rVV10 single point with band energies, 8 runs (20 atoms, 80 k-points, spin-polarised): from 2.8 min (bands at 32 k-points) to 5.8 min (bands at 160 k-points) on 16 vCPUs (Intel Xeon), summing to 33 min.", "BoltzTraP2, band interpolation and Boltzmann transport (20 atoms, 12 bands, 381 irreducible k-points): 10 s on 4 vCPUs (AMD EPYC).", "Together these used 8.8 vCPU-hours."]}}